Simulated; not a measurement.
{"material": "Im-3m Li(110) on P2₁/m In₆S₇(001)", "family": "metals on semiconductors and insulators", "design": {"substrate": "In6S7", "film": "Li", "fit": 1}, "method": "One abrupt interface between two stoichiometric slabs in vacuum, at 0 K, with the film strained to the substrate. Indices are on the axes of each space group's standard setting. Each crystal was relaxed beforehand in r²SCAN+rVV10 in VASP. The learned potential PET-MAD ranked its faces and endings, and with D3 chose the arrangement, and but for magnetic metals and some other magnets set the film's thinning and inner displacements and each slab's far face, which DFT holds as they are. r²SCAN+rVV10 in our DFT code (PAW, 480 eV, dipole correction) relaxed up to 6 Å on each side of the interface, and the same atoms of each slab alone, for up to three pairs of endings. The values are those of the pair with the highest work of separation less the cost of its two cuts, which is the potential's less what the bare slabs gain in DFT. Band edges are those of the unstrained bulk crystals in HSE06, plus any spin–orbit shift from r²SCAN in VASP, lined up by the atoms' potentials in each slab's middle, and followed to the interface along any field there.", "check_against_measurements": {"summary": "The barriers were compared with published measurements on 249 pairs, whatever face was measured and with a pair's two barriers related by its measured gap, and were 0.45 eV off for electrons and 0.53 for holes (root mean square), with the largest misses on wide gaps. Their differences between two substrates under one metal beat predicting none, though for electrons only narrowly without the gaps of over 5 eV, but those between two metals on one substrate didn't: they were 0.44 eV off against 0.38, though 70% of those measured at 0.2 eV or more had the right sign. The works were compared with those of 62 pairs, mostly from liquid drops on ceramics or glass and then raised by 28% (the median by which the solid metals' calculated surface energies exceed their liquids' measured surface tensions), and were 0.76 J/m² too high on average, most of all on nitrides, SiC and diamond, and their differences were worse than predicting none (1.04 against 0.54 J/m²). The dipole is unchecked. Where two metals' barriers were calculated to differ by 0.65 eV or more, the measured difference was typically a third of that, so a ranking of metals is the calculation's, and may not hold in real contacts. The 25 electron barriers that were calculated at 0.6 eV or less, with 1.5 eV or more for holes, were 0.5 eV too low on average. About a fifth of the library was added after this comparison: most of its magnets, ordered alloys and semimetals, every crystal of over 24 atoms, and those with Pr, Nd or a noble gas. Eleven electron barriers with those metals, seven of them Cr's, were then 0.77 eV off, or 0.43 without Cr on BN, which was 2.2 eV too low. Three more were stopped unfinished.", "properties": {"electron barrier": {"bar": "missed, with an error in a change of substrate of 0.63 eV, against a bar of 0.40 and 1.31 for predicting no change", "least_change_taken_as_resolved": "0.65 eV"}, "hole barrier": {"bar": "missed, with an error in a change of substrate of 0.80 eV, against a bar of 0.40 and 1.71 for predicting no change", "least_change_taken_as_resolved": "0.8 eV"}}, "failed": {"a barrier's change between two metals on one substrate": "an error of 0.44 eV, against a bar of 0.40 and 0.38 for predicting no change", "work of separation": "an error in a change of 1.04 J/m², against a bar of 0.45 and 0.54 for predicting no change"}}, "known_limit": "Against measurements of liquid metals on crystals with a gap, this method's works of separation did worse than predicting no change. They are those of ideal, clean faces, and can be many times the measured ones, above all on diamond, SiC and nitrides.", "warnings": ["Only those faces of In₆S₇ that have small cells were tried, so it may have one of lower energy.", "Nothing tests how far the two crystals would react in time, or whether this interface could be grown. Other faces, endings or oxygen contents can give very different values."], "caution": "Some of these results are doubtful; see the notes after them.", "substrate": {"formula": "In6S7", "space_group": "P2_1/m", "lattice_lengths_A": [9.13, 3.886, 17.212], "face": "(001)", "cells_in_the_ending": 1, "outer_planes_before_relaxing": "S, In at 0.9 Å, S at 1.6 Å, In at 2.1 Å (the cut goes through a plane of S₂, and leaves it partly filled, with S)", "on_the_relaxed_bare_face": "each element's outermost atom lies at a depth of 0.0 Å for S and 1.0 Å for In", "hse06_gap_eV": 0.71, "r2scan_rvv10_gap_without_spin_orbit_coupling_eV": 0.34, "spin_orbit_coupling_included": true, "bare_ionisation_energy_eV": 5.51, "bare_electron_affinity_eV": 4.81}, "film": {"formula": "Li", "space_group": "Im-3m", "lattice_lengths_A": [3.474, 3.474, 3.474], "face": "(110)", "cells_in_the_ending": 1, "outer_planes_before_relaxing": "Li, Li at 2.5 Å", "note": "The lattice lengths are the unstrained crystal's, and the bare levels the strained film's.", "bare_work_function_eV": 3.19}, "fit": "8 cells of Li(110) on 2 of In₆S₇(001), with [3-31] along [010], in 71.0 Å² and 144 atoms; the film is strained by +4.3% and −0.4% in the plane and −1.8% along its normal", "values": {"electron_barrier_eV": -0.03, "hole_barrier_eV": 0.74, "work_of_separation_J_per_m2": 1.82, "shortest_distance_across_A": 2.21, "interface_dipole_eV": -1.58}, "standard_errors": {"electron_barrier_eV": 0.2, "hole_barrier_eV": 0.2, "interface_dipole_eV": 0.2}, "definitions": {"electron_barrier_eV": "The substrate's conduction edge less the Fermi level.", "hole_barrier_eV": "The Fermi level less the substrate's valence edge.", "work_of_separation_J_per_m2": "The energy to part the interface into two relaxed slabs, with the film still strained.", "shortest_distance_across_A": "The shortest distance between an atom of the substrate and one of the film.", "interface_dipole_eV": "How far joining raises the film's levels against the substrate's, from where a common vacuum level puts them.", "standard_errors": "Rough allowances for tied endings, a field in a slab, charge in r²SCAN's bands or a semimetal's gap on the k-mesh. They aren't statistical, and leave out the method's own error."}, "search": ["the learned potential PET-MAD, with D3's dispersion, relaxed 32 placings, and has a work of separation of 2.01 J/m² for this one", "In₆S₇ ends, before relaxing and in one cell of its face, in S, In at 0.9 Å, S at 1.6 Å, In at 2.1 Å (the cut goes through a plane of S₂, and leaves it partly filled, with S)"], "other_endings": [], "bonding": "shortest distance across 2.21 Å (Li–S, the film's atom first); contacts within 1.17 times their covalent radii and 0.7 Å of both atoms' shortest: Li–S 22.6 per nm² at 2.21–2.63 Å, Li–In 7.0 per nm² at 2.70–3.09 Å", "structure": {"cell_A": [[7.772, 0.0, 0.0], [0.0, 9.13, 0.0], [0.0, 0.0, 57.6]], "symbols": "S In S In S In S In S In S S In In S S In S In S In S In S In S S In S In S In S In S In S S In In S S In S In S In S In S In S S In S In S In S In S In S S In In S S In S In S In S In S In S S In S In S In S In S In S S In In S S In S In S In S In S In S Li Li Li Li Li Li Li Li Li Li Li Li Li Li Li Li Li Li Li Li Li Li Li Li Li Li Li Li Li Li Li Li Li Li Li Li Li Li Li Li", "substrate_atoms": 104, "positions_from_the_learned_potential_A": [[2.91, 2.04, 6.92], [0.97, 0.6, 7.95], [2.91, 8.0, 8.15], [2.91, 3.39, 9.05], [0.97, 2.06, 10.07], [2.91, 6.07, 9.76], [0.97, 6.82, 11.24], [2.93, 0.19, 11.61], [2.91, 3.96, 12.62], [0.97, 5.42, 13.46], [0.97, 1.02, 13.69], [2.91, 7.01, 14.67], [2.91, 2.48, 14.68], [0.97, 8.68, 15.74], [0.97, 4.15, 15.76], [2.91, 1.0, 16.74], [2.91, 5.74, 16.97], [0.97, 7.19, 17.81], [0.97, 1.53, 19.01], [2.91, 4.17, 19.04], [0.97, 5.01, 20.45], [2.91, 8.97, 20.68], [0.97, 7.53, 21.58], [0.97, 2.98, 22.11], [2.91, 1.3, 22.85], [2.91, 5.83, 23.54], [0.97, 8.88, 23.73], [0.97, 4.28, 24.42], [2.91, 2.59, 25.16], [2.91, 7.18, 25.69], [0.97, 5.73, 26.59], [2.91, 0.56, 26.82], [0.97, 1.4, 28.23], [2.91, 4.05, 28.26], [2.91, 7.52, 29.46], [0.97, 8.97, 30.3], [0.97, 4.58, 30.53], [2.91, 1.43, 31.51], [2.91, 6.03, 31.52], [0.97, 3.1, 32.59], [0.97, 7.7, 32.6], [2.91, 4.55, 33.58], [2.91, 0.16, 33.81], [0.97, 1.61, 34.65], [0.97, 5.93, 35.28], [2.91, 8.23, 36.6], [0.94, 0.34, 37.64], [2.88, 4.19, 36.98], [0.94, 3.05, 38.1], [0.98, 8.64, 40.06], [3.27, 6.28, 38.49], [0.98, 3.84, 40.55], [6.79, 2.04, 6.92], [4.85, 0.6, 7.95], [6.79, 8.0, 8.15], [6.8, 3.39, 9.05], [4.85, 2.06, 10.07], [6.8, 6.07, 9.76], [4.85, 6.82, 11.24], [6.81, 0.19, 11.61], [6.8, 3.96, 12.62], [4.86, 5.42, 13.46], [4.86, 1.02, 13.69], [6.8, 7.01, 14.67], [6.8, 2.48, 14.68], [4.86, 8.68, 15.74], [4.86, 4.15, 15.76], [6.8, 1.0, 16.74], [6.8, 5.74, 16.97], [4.86, 7.19, 17.81], [4.86, 1.53, 19.01], [6.8, 4.17, 19.04], [4.86, 5.01, 20.45], [6.8, 8.97, 20.68], [4.86, 7.53, 21.58], [4.86, 2.98, 22.11], [6.8, 1.3, 22.85], [6.8, 5.83, 23.54], [4.86, 8.88, 23.73], [4.86, 4.28, 24.42], [6.8, 2.59, 25.16], [6.8, 7.18, 25.69], [4.86, 5.73, 26.59], [6.8, 0.56, 26.82], [4.86, 1.4, 28.23], [6.8, 4.05, 28.26], [6.8, 7.52, 29.46], [4.86, 8.97, 30.3], [4.86, 4.58, 30.53], [6.8, 1.43, 31.51], [6.8, 6.03, 31.52], [4.86, 3.1, 32.59], [4.86, 7.7, 32.6], [6.8, 4.55, 33.58], [6.8, 0.16, 33.81], [4.86, 1.61, 34.65], [4.88, 5.93, 35.23], [6.76, 8.16, 36.69], [4.85, 0.3, 37.8], [6.79, 4.28, 37.06], [4.85, 3.0, 38.04], [4.88, 8.81, 40.37], [6.45, 6.29, 38.73], [4.88, 3.78, 40.48], [3.98, 7.13, 50.68], [4.48, 8.84, 48.35], [4.0, 7.12, 45.96], [4.69, 8.67, 43.36], [4.58, 6.38, 40.86], [6.9, 8.27, 50.68], [7.4, 0.85, 48.35], [6.91, 8.26, 45.96], [7.32, 0.94, 43.83], [6.86, 8.02, 41.16], [2.04, 0.29, 50.68], [2.54, 1.99, 48.35], [2.06, 0.27, 45.96], [2.67, 1.75, 43.85], [2.84, 8.9, 41.27], [4.95, 1.43, 50.68], [5.45, 3.13, 48.35], [4.97, 1.41, 45.96], [5.34, 3.38, 43.57], [5.23, 1.69, 41.34], [0.1, 2.57, 50.68], [0.6, 4.27, 48.35], [0.11, 2.56, 45.96], [0.73, 4.08, 43.34], [0.62, 1.6, 41.07], [3.01, 3.71, 50.68], [3.51, 5.41, 48.35], [3.03, 3.7, 45.96], [3.44, 5.68, 43.74], [2.96, 3.67, 41.59], [5.93, 4.85, 50.68], [6.42, 6.55, 48.35], [5.94, 4.84, 45.96], [6.53, 6.41, 43.76], [6.77, 4.74, 41.19], [1.07, 5.99, 50.68], [1.57, 7.7, 48.35], [1.08, 5.98, 45.96], [1.39, 7.75, 43.54], [1.23, 6.28, 40.5]], "relaxed_positions_A": [[2.91, 2.04, 6.92], [0.97, 0.6, 7.95], [2.91, 8.0, 8.15], [2.91, 3.39, 9.05], [0.97, 2.06, 10.07], [2.91, 6.07, 9.76], [0.97, 6.82, 11.24], [2.93, 0.19, 11.61], [2.91, 3.96, 12.62], [0.97, 5.42, 13.46], [0.97, 1.02, 13.69], [2.91, 7.01, 14.67], [2.91, 2.48, 14.68], [0.97, 8.68, 15.74], [0.97, 4.15, 15.76], [2.91, 1.0, 16.74], [2.91, 5.74, 16.97], [0.97, 7.19, 17.81], [0.97, 1.53, 19.01], [2.91, 4.17, 19.04], [0.97, 5.01, 20.45], [2.91, 8.97, 20.68], [0.97, 7.53, 21.58], [0.97, 2.98, 22.11], [2.91, 1.3, 22.85], [2.91, 5.83, 23.54], [0.97, 8.88, 23.73], [0.97, 4.28, 24.42], [2.91, 2.59, 25.16], [2.91, 7.18, 25.69], [0.97, 5.73, 26.59], [2.91, 0.56, 26.82], [0.97, 1.4, 28.23], [2.91, 4.05, 28.26], [2.91, 7.52, 29.46], [0.97, 8.97, 30.3], [0.97, 4.58, 30.53], [2.91, 1.43, 31.51], [2.91, 6.03, 31.52], [0.97, 3.1, 32.59], [0.97, 7.7, 32.6], [2.91, 4.55, 33.58], [2.91, 0.16, 33.81], [0.97, 1.61, 34.65], [0.96, 5.95, 35.26], [2.91, 8.24, 36.66], [0.96, 0.31, 37.76], [2.9, 4.17, 36.95], [0.98, 3.03, 38.1], [0.93, 8.72, 40.2], [3.2, 6.25, 38.52], [0.98, 3.8, 40.57], [6.79, 2.04, 6.92], [4.85, 0.6, 7.95], [6.79, 8.0, 8.15], [6.8, 3.39, 9.05], [4.85, 2.06, 10.07], [6.8, 6.07, 9.76], [4.85, 6.82, 11.24], [6.81, 0.19, 11.61], [6.8, 3.96, 12.62], [4.86, 5.42, 13.46], [4.86, 1.02, 13.69], [6.8, 7.01, 14.67], [6.8, 2.48, 14.68], [4.86, 8.68, 15.74], [4.86, 4.15, 15.76], [6.8, 1.0, 16.74], [6.8, 5.74, 16.97], [4.86, 7.19, 17.81], [4.86, 1.53, 19.01], [6.8, 4.17, 19.04], [4.86, 5.01, 20.45], [6.8, 8.97, 20.68], [4.86, 7.53, 21.58], [4.86, 2.98, 22.11], [6.8, 1.3, 22.85], [6.8, 5.83, 23.54], [4.86, 8.88, 23.73], [4.86, 4.28, 24.42], [6.8, 2.59, 25.16], [6.8, 7.18, 25.69], [4.86, 5.73, 26.59], [6.8, 0.56, 26.82], [4.86, 1.4, 28.23], [6.8, 4.05, 28.26], [6.8, 7.52, 29.46], [4.86, 8.97, 30.3], [4.86, 4.58, 30.53], [6.8, 1.43, 31.51], [6.8, 6.03, 31.52], [4.86, 3.1, 32.59], [4.86, 7.7, 32.6], [6.8, 4.55, 33.58], [6.8, 0.16, 33.81], [4.86, 1.61, 34.65], [4.87, 5.96, 35.24], [6.78, 8.17, 36.75], [4.85, 0.28, 37.85], [6.83, 4.27, 37.05], [4.87, 2.99, 37.98], [4.86, 8.78, 40.37], [6.45, 6.28, 38.72], [4.89, 3.75, 40.42], [3.97, 7.14, 50.87], [4.47, 8.85, 48.53], [3.99, 7.13, 46.15], [4.69, 8.62, 43.45], [4.58, 6.33, 40.85], [6.88, 8.28, 50.87], [7.38, 0.86, 48.53], [6.9, 8.27, 46.15], [7.25, 0.97, 43.96], [6.83, 8.02, 41.24], [2.03, 0.3, 50.87], [2.53, 2.0, 48.53], [2.04, 0.28, 46.15], [2.69, 1.76, 43.93], [2.84, 8.83, 41.32], [4.94, 1.44, 50.87], [5.44, 3.14, 48.53], [4.96, 1.42, 46.15], [5.32, 3.39, 43.64], [5.23, 1.68, 41.33], [0.08, 2.58, 50.87], [0.58, 4.28, 48.53], [0.1, 2.57, 46.15], [0.76, 4.07, 43.32], [0.62, 1.63, 41.25], [3.0, 3.72, 50.87], [3.5, 5.42, 48.53], [3.01, 3.71, 46.15], [3.4, 5.69, 43.83], [2.99, 3.72, 41.56], [5.91, 4.86, 50.87], [6.41, 6.56, 48.53], [5.93, 4.85, 46.15], [6.54, 6.37, 43.86], [6.77, 4.7, 41.17], [1.06, 6.0, 50.87], [1.55, 7.7, 48.53], [1.07, 5.99, 46.15], [1.34, 7.82, 43.63], [1.2, 6.29, 40.51]], "largest_force_eV_per_A": 0.022}, "notes_on_the_results": {"warnings": ["In₆S₇'s bare levels, and so the dipole, are those of its partly filled plane, and may be far from a real surface's. So may the line-up, where the crystals hardly bond.", "The Fermi level has reached r²SCAN's own conduction band, whose carriers hold it back, so the barriers are less sure. The edges are read just behind the relaxed atoms.", "A negative barrier's size isn't reliable, since the edges were corrected after the charge had settled, and the k-mesh misses the band's extremum. It means that there is little or no barrier, and that the other is about the gap.", "The joined cell has rearranged, moving an atom of S in In₆S₇ by 2.7 Å, and another search could end elsewhere.", "The crystals have begun to react or mix, and the values include that. These atoms have lost at least half of their shortest bonds to their own crystal, and are bonded to the other: 3 S of In₆S₇ (from In to Li) and 1 In of In₆S₇ (from S to Li)."]}, "run_times": ["structure search with the learned potential PET-MAD and D3 (144 atoms): 409 s on 16 vCPUs (AMD EPYC).", "r²SCAN+rVV10 potentials and edges of a bulk crystal in our DFT code (26 atoms): 20 s on 16 vCPUs (AMD EPYC).", "HSE06 band edges of a bulk crystal in our DFT code (26 atoms): 10 s on 60 vCPUs (AMD EPYC).", "r²SCAN+rVV10 relaxation of a slab in our DFT code, 3 runs (40 to 144 atoms): 23 to 239 s each on 16 vCPUs (AMD EPYC, Intel Xeon).", "r²SCAN+rVV10 single point of a slab in our DFT code, 3 runs (40 to 144 atoms): 11 to 558 s each on 16 vCPUs (Intel Xeon)."]}